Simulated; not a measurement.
{"series": "Ordered monolayers: R = octadecyl; bare anatase TiO₂(101); 3.45 molecules per nm²", "what_changes": "the head", "about": "These values are gathered from the members' own records, and the series may have further members that aren't given here. A pair of members is compared in the methods that have both. The methods disagree on it if two put it in opposite orders, each by more than any stated margin, and it's otherwise too close to tell if one is within that margin. Signs are counted likewise. A percentage is null where the mean size is within the margin. Agreement between methods doesn't show that they're right.", "quantities": [{"quantity": "the energy of the equation, per molecule, in eV", "methods_and_checks": ["Plane-wave PAW DFT in VASP 6.6.1, at 0 K with no vibrations. rev-vdW-DF2 relaxed the structures, and r²SCAN+rVV10, optB88-vdW and BEEF-vdW are single points on those. These calculations missed our marks against measured monolayers, as their changes of work function are off by 69 to 87%, mostly too negative, and their energies are unchecked. A second, harder search of 55 random layers found a packing over 0.1 eV lower for 3 of them, by up to 0.3 eV (16%). It moved their changes of work function, which depend strongly on the packing, by about 0.14 eV (12%) on average, and by up to 1.6 eV."], "members": [{"member": "R–COOH → RCOO* + H*", "rev-vdW-DF2": -2.71, "r²SCAN+rVV10": -2.88, "optB88-vdW": -3.45, "BEEF-vdW": -2.09}, {"member": "R–NH₂ → RNH₂*", "rev-vdW-DF2": -2.63, "r²SCAN+rVV10": -2.74, "optB88-vdW": -3.32, "BEEF-vdW": -2.08}, {"member": "R–OH → RO* + H*", "note": "Protons moved as it relaxed. In each cell the molecules have given none to the face, where by the equation they give 2. The values are of the relaxed structure.", "rev-vdW-DF2": -2.41, "r²SCAN+rVV10": -2.51, "optB88-vdW": -3.1, "BEEF-vdW": -2.02}, {"member": "R–PO(OH)₂ → RPO₃H* + H*", "rev-vdW-DF2": -3.59, "r²SCAN+rVV10": -3.81, "optB88-vdW": -4.36, "BEEF-vdW": -2.86}, {"member": "R–SH → RS* + H*", "note": "Protons moved as it relaxed. In each cell the molecules have given none to the face, where by the equation they give 2. The values are of the relaxed structure.", "rev-vdW-DF2": -2.24, "r²SCAN+rVV10": -2.31, "optB88-vdW": -2.95, "BEEF-vdW": -1.71}, {"member": "R–SO₃H → RSO₃* + H*", "rev-vdW-DF2": -3.17, "r²SCAN+rVV10": -3.38, "optB88-vdW": -3.95, "BEEF-vdW": -2.51}], "agreement": {"margin": 0.1, "all methods": {"on_each_member's_sign": {"agree": 6, "disagree": 0}, "on_each_pair's_order": {"agree": 12, "disagree": 0, "too_close_to_tell": 3}}, "r²SCAN+rVV10 against rev-vdW-DF2": {"on_each_member's_sign": {"agree": 6, "disagree": 0}, "on_each_pair's_order": {"agree": 14, "disagree": 0, "too_close_to_tell": 1}, "mean_difference": -0.147, "mean_absolute_difference_as_percent_of_the_mean_size": 5.3, "mean_absolute_difference_in_changes_between_members_as_percent_of_their_mean_size": 12.5}, "optB88-vdW against rev-vdW-DF2": {"on_each_member's_sign": {"agree": 6, "disagree": 0}, "on_each_pair's_order": {"agree": 14, "disagree": 0, "too_close_to_tell": 1}, "mean_difference": -0.73, "mean_absolute_difference_as_percent_of_the_mean_size": 26.1, "mean_absolute_difference_in_changes_between_members_as_percent_of_their_mean_size": 7.9}, "BEEF-vdW against rev-vdW-DF2": {"on_each_member's_sign": {"agree": 6, "disagree": 0}, "on_each_pair's_order": {"agree": 12, "disagree": 0, "too_close_to_tell": 3}, "mean_difference": 0.58, "mean_absolute_difference_as_percent_of_the_mean_size": 20.8, "mean_absolute_difference_in_changes_between_members_as_percent_of_their_mean_size": 23.7}}}, {"quantity": "the change of work function, in eV", "methods_and_checks": ["Plane-wave PAW DFT in VASP 6.6.1, at 0 K with no vibrations. rev-vdW-DF2 relaxed the structures, and r²SCAN+rVV10, optB88-vdW and BEEF-vdW are single points on those. These calculations missed our marks against measured monolayers, as their changes of work function are off by 69 to 87%, mostly too negative, and their energies are unchecked. A second, harder search of 55 random layers found a packing over 0.1 eV lower for 3 of them, by up to 0.3 eV (16%). It moved their changes of work function, which depend strongly on the packing, by about 0.14 eV (12%) on average, and by up to 1.6 eV."], "members": [{"member": "R–COOH → RCOO* + H*", "rev-vdW-DF2": -1.15, "r²SCAN+rVV10": -1.12, "optB88-vdW": -1.14, "BEEF-vdW": -1.05}, {"member": "R–NH₂ → RNH₂*", "rev-vdW-DF2": -2.18, "r²SCAN+rVV10": -2.21, "optB88-vdW": -2.19, "BEEF-vdW": -2.17}, {"member": "R–OH → RO* + H*", "note": "Protons moved as it relaxed. In each cell the molecules have given none to the face, where by the equation they give 2. The values are of the relaxed structure.", "rev-vdW-DF2": -1.72, "r²SCAN+rVV10": -1.74, "optB88-vdW": -1.72, "BEEF-vdW": -1.71}, {"member": "R–PO(OH)₂ → RPO₃H* + H*", "rev-vdW-DF2": -1.32, "r²SCAN+rVV10": -1.28, "optB88-vdW": -1.32, "BEEF-vdW": -1.24}, {"member": "R–SH → RS* + H*", "note": "Protons moved as it relaxed. In each cell the molecules have given none to the face, where by the equation they give 2. The values are of the relaxed structure.", "rev-vdW-DF2": -1.7, "r²SCAN+rVV10": -1.74, "optB88-vdW": -1.71, "BEEF-vdW": -1.7}, {"member": "R–SO₃H → RSO₃* + H*", "rev-vdW-DF2": -0.4, "r²SCAN+rVV10": -0.33, "optB88-vdW": -0.39, "BEEF-vdW": -0.3}], "agreement": {"margin": 0.3, "all methods": {"on_each_member's_sign": {"agree": 5, "disagree": 0, "too_close_to_tell": 1}, "on_each_pair's_order": {"agree": 13, "disagree": 0, "too_close_to_tell": 2}}, "r²SCAN+rVV10 against rev-vdW-DF2": {"on_each_member's_sign": {"agree": 6, "disagree": 0}, "on_each_pair's_order": {"agree": 13, "disagree": 0, "too_close_to_tell": 2}, "mean_difference": 0.00833, "mean_absolute_difference_as_percent_of_the_mean_size": 2.7, "mean_absolute_difference_in_changes_between_members_as_percent_of_their_mean_size": 7.4}, "optB88-vdW against rev-vdW-DF2": {"on_each_member's_sign": {"agree": 6, "disagree": 0}, "on_each_pair's_order": {"agree": 13, "disagree": 0, "too_close_to_tell": 2}, "mean_difference": 0.0, "mean_absolute_difference_as_percent_of_the_mean_size": 0.5, "mean_absolute_difference_in_changes_between_members_as_percent_of_their_mean_size": 1.5}, "BEEF-vdW against rev-vdW-DF2": {"on_each_member's_sign": {"agree": 5, "disagree": 0, "too_close_to_tell": 1}, "on_each_pair's_order": {"agree": 13, "disagree": 0, "too_close_to_tell": 2}, "mean_difference": 0.05, "mean_absolute_difference_as_percent_of_the_mean_size": 3.5, "mean_absolute_difference_in_changes_between_members_as_percent_of_their_mean_size": 7.6}}}]}